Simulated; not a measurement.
{"formula": "TiCu9", "space_group": "C2/m", "property": "plasma frequency and Fermi velocity", "method": {"name": "r²SCAN", "program": "The DFT code and BoltzTraP2 26.3.1", "known_error": "In our tests on 28 metals, its plasma frequencies missed the measured ones by 13% in the median and were mostly too high, most of all in the magnets Fe and FeSn, at 1.7 and 2.6 times the measured."}, "notes": ["BoltzTraP2 interpolated the bands from 1264 irreducible k-points. The sums over the Fermi surface are at 300 K, without spin–orbit coupling. The plasma frequency is Drude's, unscreened. All electrons are taken to have one mean free path λ, which isn't calculated. Correlations that make electrons heavier are left out."], "values": {"plasma_frequency_eV": 4.08, "rms_fermi_velocity_1e5_m_per_s": 4.2, "resistivity_times_mean_free_path_1e-16_ohm_m2": 13.7, "lowest_plasma_frequency_eV": 3.31, "highest_plasma_frequency_eV": 4.44, "resistivity_times_mean_free_path_along_best_axis_1e-16_ohm_m2": 11.1, "resistivity_times_mean_free_path_along_worst_axis_1e-16_ohm_m2": 18.6}, "structure": {"cell": {"a": 8.095, "b": 3.599, "c": 8.182, "beta": 90.68}, "sites": [["Ti", "2a", 0, 0, 0], ["Cu", "2d", 0, 0.5, 0.5], ["Cu", "4i", 0.0982, 0, 0.3071], ["Cu", "4i", 0.2027, 0, 0.5992], ["Cu", "4i", 0.3, 0, 0.8963], ["Cu", "4i", 0.3977, 0, 0.2075]], "relaxed_in": "r²SCAN", "starting_structure": "a guess, made by putting other elements into a known structure and scaling its cell"}, "ground_state": {"method": "r²SCAN", "program": "dft", "energy_above_hull_meV_per_atom": 24, "magnetic_order": "none"}, "notes_on_the_results": {"notes": ["The plasma frequency is 4.44 eV along b, 4.39 at 8° from [10−1] and 3.31 at 8° from [101], with a root mean square of 4.08. On their own k-mesh, these sums have 0.43 states per eV and atom at the Fermi level.", "The resistivity times λ is 11.1 × 10⁻¹⁶ Ω m² along b, 13.3 at 6° from [10−1] and 18.6 at 6° from [101], with a harmonic mean of 13.7."]}, "run_times": {"this_property": ["r²SCAN single point with band energies, 6 runs (10 atoms, 384 k-points): from 14 s (bands at 181 k-points) to 34 s (bands at 632 k-points) on 16 vCPUs, summing to 2.2 min.", "BoltzTraP2, band interpolation and Boltzmann transport, 3 runs (10 atoms, 6 bands): from 5 s (181 irreducible k-points) to 8 s (1,264 irreducible k-points) on 4 vCPUs (Intel Xeon), summing to 19 s.", "Together these used 37 vCPU-minutes."]}}